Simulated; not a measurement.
{"material": "P2₁3 CoSi(100) on I4/mmm Ba₂HfS₄(001)", "family": "metals on semiconductors and insulators", "design": {"substrate": "Ba2HfS4", "film": "CoSi", "fit": 1}, "method": "One abrupt interface between two stoichiometric slabs in vacuum, at 0 K, with the film strained to the substrate. Indices are on the axes of each space group's standard setting. Each crystal was relaxed beforehand in r²SCAN+rVV10 in VASP. The learned potential PET-MAD ranked its faces and endings, and with D3 chose the arrangement, and but for magnetic metals and some other magnets set the film's thinning and inner displacements and each slab's far face, which DFT holds as they are. r²SCAN+rVV10 in our DFT code (PAW, 480 eV, dipole correction) relaxed up to 6 Å on each side of the interface, and the same atoms of each slab alone, for up to three pairs of endings. The values are those of the pair with the highest work of separation less the cost of its two cuts, which is the potential's less what the bare slabs gain in DFT. Band edges are those of the unstrained bulk crystals in HSE06, plus any spin–orbit shift from r²SCAN in VASP, lined up by the atoms' potentials in each slab's middle, and followed to the interface along any field there.", "check_against_measurements": {"summary": "The barriers were compared with published measurements on 249 pairs, whatever face was measured and with a pair's two barriers related by its measured gap, and were 0.45 eV off for electrons and 0.53 for holes (root mean square), with the largest misses on wide gaps. Their differences between two substrates under one metal beat predicting none, though for electrons only narrowly without the gaps of over 5 eV, but those between two metals on one substrate didn't: they were 0.44 eV off against 0.38, though 70% of those measured at 0.2 eV or more had the right sign. The works were compared with those of 62 pairs, mostly from liquid drops on ceramics or glass and then raised by 28% (the median by which the solid metals' calculated surface energies exceed their liquids' measured surface tensions), and were 0.76 J/m² too high on average, most of all on nitrides, SiC and diamond, and their differences were worse than predicting none (1.04 against 0.54 J/m²). The dipole is unchecked. Where two metals' barriers were calculated to differ by 0.65 eV or more, the measured difference was typically a third of that, so a ranking of metals is the calculation's, and may not hold in real contacts. The 25 electron barriers that were calculated at 0.6 eV or less, with 1.5 eV or more for holes, were 0.5 eV too low on average. About a fifth of the library was added after this comparison: most of its magnets, ordered alloys and semimetals, every crystal of over 24 atoms, and those with Pr, Nd or a noble gas. Eleven electron barriers with those metals, seven of them Cr's, were then 0.77 eV off, or 0.43 without Cr on BN, which was 2.2 eV too low. Three more were stopped unfinished.", "properties": {"electron barrier": {"bar": "missed, with an error in a change of substrate of 0.63 eV, against a bar of 0.40 and 1.31 for predicting no change", "least_change_taken_as_resolved": "0.65 eV"}, "hole barrier": {"bar": "missed, with an error in a change of substrate of 0.80 eV, against a bar of 0.40 and 1.71 for predicting no change", "least_change_taken_as_resolved": "0.8 eV"}}, "failed": {"a barrier's change between two metals on one substrate": "an error of 0.44 eV, against a bar of 0.40 and 0.38 for predicting no change", "work of separation": "an error in a change of 1.04 J/m², against a bar of 0.45 and 0.54 for predicting no change"}}, "known_limit": "Against measurements of liquid metals on crystals with a gap, this method's works of separation did worse than predicting no change. They are those of ideal, clean faces, and can be many times the measured ones, above all on diamond, SiC and nitrides. Our DFT code often warns that a k-mesh, which is shifted off Γ, lacks the crystal's symmetry. For 107 bulk crystals with that warning, the HSE06 gaps were within 0.1 eV of VASP's. Its effect on the slabs is untested.", "warnings": ["Nothing tests how far the two crystals would react in time, or whether this interface could be grown. Other faces, endings or oxygen contents can give very different values."], "caution": "Some of these results are doubtful; see the notes after them.", "substrate": {"formula": "Ba2HfS4", "space_group": "I4/mmm", "lattice_lengths_A": [4.922, 4.922, 15.737], "face": "(001)", "cells_in_the_ending": 1, "outer_planes_before_relaxing": "S, Ba at 0.3 Å, HfS₂ at 2.6 Å", "on_the_relaxed_bare_face": "each element's outermost atom lies at a depth of 0.0 Å for S, 0.4 Å for Ba and 2.5 Å for Hf", "hse06_gap_eV": 1.62, "r2scan_rvv10_gap_without_spin_orbit_coupling_eV": 1.15, "spin_orbit_coupling_included": true, "bare_ionisation_energy_eV": 4.9, "bare_electron_affinity_eV": 3.28}, "film": {"formula": "CoSi", "space_group": "P2_13", "lattice_lengths_A": [4.376, 4.376, 4.376], "face": "(100)", "cells_in_the_ending": 1, "outer_planes_before_relaxing": "CoSi, CoSi at 0.9 Å, CoSi at 2.2 Å", "on_the_relaxed_bare_face": "each element's outermost atom lies at a depth of 0.0 Å for Si and 0.0 Å for Co", "note": "The lattice lengths are the unstrained crystal's, and the bare levels the strained film's.", "bare_work_function_eV": 4.61}, "fit": "5 cells of CoSi(100) on 4 of Ba₂HfS₄(001), with [02-1] along [010], in 96.9 Å² and 204 atoms; the film is strained by +0.6% and +0.6% in the plane and −0.2% along its normal", "values": {"electron_barrier_eV": -0.18, "hole_barrier_eV": 1.8, "work_of_separation_J_per_m2": 0.99, "shortest_distance_across_A": 2.35, "interface_dipole_eV": 1.5}, "standard_errors": {"electron_barrier_eV": 0.2, "hole_barrier_eV": 0.2, "interface_dipole_eV": 0.2}, "definitions": {"electron_barrier_eV": "The substrate's conduction edge less the Fermi level.", "hole_barrier_eV": "The Fermi level less the substrate's valence edge.", "work_of_separation_J_per_m2": "The energy to part the interface into two relaxed slabs, with the film still strained.", "shortest_distance_across_A": "The shortest distance between an atom of the substrate and one of the film.", "interface_dipole_eV": "How far joining raises the film's levels against the substrate's, from where a common vacuum level puts them.", "standard_errors": "Rough allowances for tied endings, a field in a slab, charge in r²SCAN's bands or a semimetal's gap on the k-mesh. They aren't statistical, and leave out the method's own error."}, "search": ["the learned potential PET-MAD, with D3's dispersion, relaxed 32 placings, and has a work of separation of 1.12 J/m² for this one", "Ba₂HfS₄ ends, before relaxing and in one cell of its face, in S, Ba at 0.3 Å, HfS₂ at 2.6 Å", "CoSi ends, before relaxing and in one cell of its face, in CoSi, CoSi at 0.9 Å, CoSi at 2.2 Å", "CoSi is chiral, and the search may have laid it in either hand"], "other_endings": [], "bonding": "shortest distance across 2.35 Å (Si–S, the film's atom first); contacts within 1.17 times their covalent radii and 0.7 Å of both atoms' shortest: Si–S 2.1 per nm² at 2.35–2.42 Å, Co–S 4.1 per nm² at 2.37–2.47 Å, Co–Ba 3.1 per nm² at 2.75–3.75 Å, Si–Ba 4.1 per nm² at 3.09–3.77 Å", "structure": {"cell_A": [[9.844, 0.0, 0.0], [0.0, 9.844, 0.0], [0.0, 0.0, 48.0]], "symbols": "S Ba Hf S S Ba S S Ba Hf S S Ba S S Ba Hf S S Ba S S Ba Hf S S Ba S S Ba Hf S S Ba S S Ba Hf S S Ba S S Ba Hf S S Ba S S Ba Hf S S Ba S S Ba Hf S S Ba S S Ba Hf S S Ba S S Ba Hf S S Ba S S Ba Hf S S Ba S Co Si Si Co Co Si Si Co Co Si Si Co Co Si Si Co Co Si Si Co Co Si Si Co Co Si Si Co Co Si Si Co Co Si Si Co Co Si Si Co Co Si Si Co Co Si Si Co Co Si Si Co Co Si Si Co Co Si Si Co Co Si Si Co Co Si Si Co Co Si Si Co Co Si Si Co Co Si Si Co Co Si Si Co Co Si Si Co Co Si Si Co Co Si Si Co Co Si Si Co Co Si Si Co Co Si Si Co Co Si Si Co Co Si Si Co Co Si Si Co", "substrate_atoms": 84, "positions_from_the_learned_potential_A": [[4.92, 4.92, 6.69], [2.46, 2.46, 7.11], [4.92, 4.92, 9.21], [2.46, 4.92, 9.25], [4.93, 2.46, 9.25], [2.46, 2.46, 11.48], [4.92, 4.92, 11.8], [2.46, 2.46, 14.56], [4.92, 4.92, 14.88], [2.46, 2.46, 17.11], [4.92, 2.46, 17.11], [2.46, 4.92, 17.11], [0.0, 0.0, 19.35], [2.46, 2.46, 19.67], [4.92, 4.92, 22.43], [2.46, 2.46, 22.74], [0.05, 9.8, 24.99], [2.51, 9.81, 24.88], [9.83, 2.4, 24.89], [2.44, 2.3, 27.09], [0.41, 9.73, 27.53], [4.92, 9.84, 6.69], [2.46, 7.38, 7.11], [4.92, 9.84, 9.21], [2.46, 9.84, 9.25], [4.93, 7.38, 9.25], [2.46, 7.38, 11.48], [4.92, 9.84, 11.8], [2.46, 7.38, 14.56], [4.92, 9.84, 14.88], [2.46, 7.38, 17.11], [4.92, 7.38, 17.11], [2.46, 9.84, 17.11], [0.0, 4.92, 19.35], [2.46, 7.38, 19.67], [4.92, 9.84, 22.43], [2.46, 7.38, 22.74], [9.8, 4.84, 25.02], [2.44, 4.89, 25.04], [9.82, 7.32, 25.01], [2.43, 7.31, 27.09], [9.64, 4.54, 27.53], [9.84, 4.92, 6.69], [7.39, 2.46, 7.11], [0.0, 4.92, 9.21], [7.38, 4.92, 9.25], [0.0, 2.46, 9.25], [7.38, 2.46, 11.48], [9.84, 4.92, 11.8], [7.38, 2.46, 14.56], [9.84, 4.92, 14.88], [7.38, 2.46, 17.11], [9.84, 2.46, 17.11], [7.38, 4.92, 17.11], [4.92, 0.0, 19.35], [7.38, 2.46, 19.67], [9.84, 4.92, 22.43], [7.38, 2.46, 22.74], [4.94, 0.05, 24.88], [7.4, 0.03, 25.06], [4.88, 2.52, 24.93], [7.25, 2.64, 26.94], [4.94, 0.31, 27.62], [9.84, 9.84, 6.69], [7.39, 7.38, 7.11], [0.0, 9.84, 9.21], [7.38, 9.84, 9.25], [0.0, 7.38, 9.25], [7.38, 7.38, 11.48], [9.84, 9.84, 11.8], [7.38, 7.38, 14.56], [9.84, 9.84, 14.88], [7.38, 7.38, 17.11], [9.84, 7.38, 17.11], [7.38, 9.84, 17.11], [4.92, 4.92, 19.35], [7.38, 7.38, 19.67], [9.84, 9.84, 22.43], [7.38, 7.38, 22.74], [4.87, 4.98, 24.87], [7.32, 5.0, 24.95], [4.92, 7.44, 25.03], [7.38, 7.49, 27.11], [4.77, 5.1, 27.67], [7.5, 4.95, 41.24], [5.88, 3.24, 41.31], [8.53, 3.01, 40.68], [4.94, 5.19, 40.45], [6.76, 3.58, 39.17], [4.36, 3.37, 39.18], [5.72, 5.59, 38.37], [5.37, 1.48, 38.3], [7.49, 5.0, 37.05], [5.96, 3.26, 37.0], [8.55, 3.01, 36.2], [4.96, 5.15, 36.15], [6.78, 3.59, 34.88], [4.37, 3.38, 34.83], [5.72, 5.59, 34.02], [5.36, 1.48, 33.97], [7.5, 5.0, 32.73], [5.96, 3.25, 32.66], [8.58, 3.04, 31.83], [4.98, 5.14, 31.81], [6.79, 3.61, 30.58], [4.43, 3.33, 30.37], [5.85, 5.63, 29.66], [5.48, 1.39, 29.62], [9.47, 1.02, 41.24], [7.85, 9.15, 41.31], [0.66, 8.92, 40.68], [6.91, 1.25, 40.45], [8.73, 9.49, 39.17], [6.33, 9.28, 39.18], [7.69, 1.66, 38.37], [7.33, 7.39, 38.3], [9.46, 1.07, 37.05], [7.93, 9.16, 37.0], [0.67, 8.92, 36.2], [6.92, 1.21, 36.15], [8.75, 9.5, 34.88], [6.34, 9.28, 34.83], [7.69, 1.66, 34.02], [7.33, 7.38, 33.99], [9.46, 1.08, 32.73], [7.93, 9.16, 32.68], [0.69, 8.93, 31.82], [6.92, 1.21, 31.85], [8.73, 9.52, 30.62], [6.34, 9.27, 30.39], [7.82, 1.69, 29.82], [7.38, 7.35, 29.87], [3.57, 2.99, 41.24], [1.94, 1.28, 41.31], [4.6, 1.04, 40.68], [1.0, 3.22, 40.45], [2.82, 1.61, 39.17], [0.42, 1.4, 39.18], [1.79, 3.63, 38.37], [1.43, 9.36, 38.3], [3.56, 3.04, 37.05], [2.02, 1.29, 37.0], [4.61, 1.04, 36.2], [1.02, 3.18, 36.15], [2.84, 1.62, 34.88], [0.43, 1.41, 34.83], [1.79, 3.62, 34.02], [1.44, 9.36, 33.97], [3.56, 3.03, 32.72], [2.02, 1.28, 32.65], [4.62, 1.02, 31.8], [1.02, 3.18, 31.85], [2.84, 1.63, 30.56], [0.44, 1.44, 30.34], [1.9, 3.7, 29.83], [1.41, 9.35, 29.59], [5.53, 8.89, 41.24], [3.91, 7.18, 41.31], [6.57, 6.95, 40.68], [2.97, 9.13, 40.45], [4.79, 7.52, 39.17], [2.39, 7.31, 39.18], [3.76, 9.53, 38.37], [3.4, 5.42, 38.3], [5.52, 8.94, 37.05], [3.99, 7.19, 37.0], [6.58, 6.95, 36.2], [2.99, 9.08, 36.15], [4.81, 7.53, 34.88], [2.4, 7.31, 34.83], [3.74, 9.53, 34.01], [3.41, 5.42, 33.97], [5.51, 8.95, 32.73], [3.99, 7.19, 32.64], [6.56, 6.94, 31.9], [2.96, 9.08, 31.79], [4.8, 7.56, 30.55], [2.43, 7.31, 30.36], [3.77, 9.53, 29.61], [3.48, 5.34, 29.66], [1.6, 6.92, 41.24], [9.82, 5.21, 41.31], [2.63, 4.98, 40.68], [8.88, 7.16, 40.45], [0.85, 5.55, 39.17], [8.3, 5.34, 39.18], [9.66, 7.56, 38.37], [9.3, 3.45, 38.3], [1.59, 6.97, 37.05], [0.06, 5.23, 37.0], [2.64, 4.98, 36.2], [8.89, 7.11, 36.15], [0.87, 5.56, 34.88], [8.3, 5.34, 34.83], [9.67, 7.57, 34.04], [9.31, 3.45, 33.98], [1.6, 6.99, 32.73], [0.07, 5.22, 32.68], [2.68, 5.0, 31.84], [8.92, 7.11, 31.9], [0.88, 5.62, 30.61], [8.32, 5.34, 30.4], [9.69, 7.57, 29.78], [9.44, 3.5, 29.61]], "relaxed_positions_A": [[4.92, 4.92, 6.69], [2.46, 2.46, 7.11], [4.92, 4.92, 9.21], [2.46, 4.92, 9.25], [4.93, 2.46, 9.25], [2.46, 2.46, 11.48], [4.92, 4.92, 11.8], [2.46, 2.46, 14.56], [4.92, 4.92, 14.88], [2.46, 2.46, 17.11], [4.92, 2.46, 17.11], [2.46, 4.92, 17.11], [0.0, 0.0, 19.35], [2.46, 2.46, 19.67], [4.92, 4.92, 22.43], [2.46, 2.46, 22.74], [0.04, 9.81, 25.03], [2.51, 9.83, 24.87], [9.83, 2.41, 24.88], [2.45, 2.3, 27.13], [0.4, 9.73, 27.5], [4.92, 9.84, 6.69], [2.46, 7.38, 7.11], [4.92, 9.84, 9.21], [2.46, 9.84, 9.25], [4.93, 7.38, 9.25], [2.46, 7.38, 11.48], [4.92, 9.84, 11.8], [2.46, 7.38, 14.56], [4.92, 9.84, 14.88], [2.46, 7.38, 17.11], [4.92, 7.38, 17.11], [2.46, 9.84, 17.11], [0.0, 4.92, 19.35], [2.46, 7.38, 19.67], [4.92, 9.84, 22.43], [2.46, 7.38, 22.74], [9.81, 4.86, 25.06], [2.45, 4.9, 25.03], [9.83, 7.33, 25.0], [2.45, 7.31, 27.14], [9.64, 4.56, 27.52], [9.84, 4.92, 6.69], [7.39, 2.46, 7.11], [0.0, 4.92, 9.21], [7.38, 4.92, 9.25], [0.0, 2.46, 9.25], [7.38, 2.46, 11.48], [9.84, 4.92, 11.8], [7.38, 2.46, 14.56], [9.84, 4.92, 14.88], [7.38, 2.46, 17.11], [9.84, 2.46, 17.11], [7.38, 4.92, 17.11], [4.92, 0.0, 19.35], [7.38, 2.46, 19.67], [9.84, 4.92, 22.43], [7.38, 2.46, 22.74], [4.93, 0.05, 24.89], [7.39, 0.04, 25.05], [4.89, 2.51, 24.93], [7.25, 2.66, 27.0], [4.93, 0.27, 27.62], [9.84, 9.84, 6.69], [7.39, 7.38, 7.11], [0.0, 9.84, 9.21], [7.38, 9.84, 9.25], [0.0, 7.38, 9.25], [7.38, 7.38, 11.48], [9.84, 9.84, 11.8], [7.38, 7.38, 14.56], [9.84, 9.84, 14.88], [7.38, 7.38, 17.11], [9.84, 7.38, 17.11], [7.38, 9.84, 17.11], [4.92, 4.92, 19.35], [7.38, 7.38, 19.67], [9.84, 9.84, 22.43], [7.38, 7.38, 22.74], [4.88, 4.98, 24.89], [7.33, 5.0, 24.94], [4.9, 7.44, 25.0], [7.34, 7.5, 27.14], [4.82, 5.1, 27.66], [7.49, 4.96, 41.31], [5.87, 3.25, 41.38], [8.52, 3.01, 40.74], [4.93, 5.19, 40.51], [6.75, 3.58, 39.23], [4.35, 3.37, 39.25], [5.71, 5.6, 38.44], [5.35, 1.49, 38.36], [7.48, 5.01, 37.11], [5.95, 3.26, 37.07], [8.54, 3.01, 36.26], [4.94, 5.15, 36.21], [6.77, 3.59, 34.94], [4.36, 3.38, 34.89], [5.71, 5.58, 34.08], [5.36, 1.47, 34.03], [7.48, 4.99, 32.76], [5.95, 3.25, 32.71], [8.57, 3.04, 31.88], [4.98, 5.15, 31.83], [6.77, 3.6, 30.6], [4.42, 3.3, 30.42], [5.85, 5.63, 29.7], [5.5, 1.37, 29.65], [9.46, 1.02, 41.31], [7.84, 9.15, 41.38], [0.65, 8.92, 40.74], [6.9, 1.25, 40.51], [8.72, 9.49, 39.23], [6.32, 9.28, 39.25], [7.68, 1.66, 38.44], [7.32, 7.39, 38.36], [9.45, 1.07, 37.11], [7.92, 9.16, 37.07], [0.66, 8.92, 36.26], [6.91, 1.21, 36.21], [8.74, 9.5, 34.94], [6.32, 9.28, 34.89], [7.68, 1.66, 34.08], [7.33, 7.37, 34.06], [9.45, 1.08, 32.76], [7.92, 9.15, 32.73], [0.68, 8.93, 31.89], [6.91, 1.21, 31.88], [8.73, 9.52, 30.65], [6.34, 9.26, 30.44], [7.83, 1.68, 29.87], [7.4, 7.35, 29.89], [3.55, 2.99, 41.31], [1.93, 1.28, 41.38], [4.59, 1.04, 40.74], [0.99, 3.22, 40.51], [2.81, 1.62, 39.23], [0.41, 1.41, 39.25], [1.78, 3.63, 38.44], [1.42, 9.36, 38.36], [3.54, 3.04, 37.11], [2.01, 1.29, 37.07], [4.6, 1.04, 36.26], [1.01, 3.18, 36.21], [2.83, 1.62, 34.94], [0.42, 1.41, 34.89], [1.78, 3.62, 34.08], [1.43, 9.35, 34.03], [3.56, 3.03, 32.75], [2.02, 1.28, 32.7], [4.61, 1.02, 31.86], [1.01, 3.19, 31.89], [2.84, 1.62, 30.58], [0.46, 1.44, 30.38], [1.88, 3.69, 29.89], [1.42, 9.33, 29.63], [5.52, 8.89, 41.31], [3.9, 7.18, 41.38], [6.55, 6.95, 40.74], [2.96, 9.13, 40.51], [4.78, 7.52, 39.23], [2.38, 7.31, 39.25], [3.74, 9.53, 38.44], [3.39, 5.42, 38.36], [5.51, 8.94, 37.11], [3.98, 7.2, 37.07], [6.57, 6.95, 36.26], [2.98, 9.08, 36.21], [4.8, 7.53, 34.94], [2.39, 7.31, 34.89], [3.73, 9.53, 34.07], [3.4, 5.41, 34.03], [5.51, 8.94, 32.77], [3.98, 7.19, 32.69], [6.57, 6.94, 31.95], [2.96, 9.09, 31.83], [4.8, 7.55, 30.58], [2.43, 7.31, 30.4], [3.77, 9.52, 29.66], [3.48, 5.33, 29.72], [1.59, 6.92, 41.31], [9.8, 5.22, 41.38], [2.62, 4.98, 40.74], [8.87, 7.16, 40.51], [0.84, 5.55, 39.23], [8.29, 5.34, 39.25], [9.65, 7.56, 38.44], [9.29, 3.45, 38.36], [1.58, 6.97, 37.11], [0.04, 5.23, 37.07], [2.63, 4.98, 36.26], [8.88, 7.12, 36.21], [0.86, 5.56, 34.94], [8.29, 5.35, 34.89], [9.66, 7.56, 34.1], [9.3, 3.44, 34.04], [1.6, 6.99, 32.76], [0.06, 5.23, 32.73], [2.68, 5.0, 31.89], [8.92, 7.12, 31.95], [0.86, 5.62, 30.65], [8.32, 5.34, 30.43], [9.71, 7.58, 29.86], [9.44, 3.48, 29.65]], "largest_force_eV_per_A": 0.026}, "notes_on_the_results": {"warnings": ["The Fermi level has reached r²SCAN's own conduction band, whose carriers hold it back, so the barriers are less sure. The edges are read just behind the relaxed atoms.", "A negative barrier's size isn't reliable, since the edges were corrected after the charge had settled, and the k-mesh misses the band's extremum. It means that there is little or no barrier, and that the other is about the gap."]}, "run_times": ["structure search with the learned potential PET-MAD and D3 (204 atoms): 310 s on 16 vCPUs (AMD EPYC).", "r²SCAN+rVV10 potentials and edges of a bulk crystal in our DFT code (7 atoms): 10 s on 16 vCPUs (AMD EPYC).", "HSE06 band edges of a bulk crystal in our DFT code (7 atoms): 9 s on 16 vCPUs (AMD EPYC).", "r²SCAN+rVV10 relaxation of a slab in our DFT code, 3 runs (84 to 204 atoms): 105 to 1,992 s each on 16 vCPUs (Intel Xeon).", "r²SCAN+rVV10 single point of a slab in our DFT code (204 atoms): 546 s on 60 vCPUs (Intel Xeon).", "r²SCAN+rVV10 single point of a slab in our DFT code, 2 runs (84 to 120 atoms): 77 to 110 s each on 16 vCPUs (AMD EPYC)."]}